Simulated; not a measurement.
{"formula": "FrNa3Li12Ge4O16", "space_group": "I4/m", "property": "orbital make-up of the electronic states", "method": {"name": "r²SCAN, with Löwdin's projections of the states", "program": "our DFT code", "known_error": "In our tests on 61 crystals, our DFT code and VASP agreed within 0.05 eV on a centre and 1 point on a share nine times in ten, but another choice of orbitals often changes a share by 10 to 60% of itself, and typically moves a centre by 0.1 eV, or by 0.3 for an early metal's d and 0.7 for a metal's p."}, "notes": ["Our DFT code projects the states on free atoms' orbitals, made orthogonal by Löwdin's method, and our own script averages over energy, so counts and shares are approximate.", "A shell's centre is the mean energy of the middle 80% of its filled states, over all its element's atoms, and its marks are the means around their 10% and 90% points. Its count includes its share of the bonds, so a formally empty shell has one too.", "What a shell has below the lowest energy that is counted, as in the 2s bands of N, O and F, is left out, so its count can be short.", "Energies are from the valence-band top, and states are counted down to −12 eV, or −17 for Ge 4s. A shell may have gaps between its marks, so its centre is a mean and needn't be a level. Weight in a distant band can pull a mark far out, and the centre too.", "The shares of the highest filled and the lowest empty state are means over any states that are degenerate with them. Those within 0.3 eV can differ, since a flatter band nearby can outweigh that state.", "The values leave out spin–orbit coupling.", "The remaining notes are on the crystal's structure and ground state.", "Nearly all the compounds of Fr from which the hull is built are copies of like elements' compounds, so a missing competing phase is likelier than usual.", "The gap in r²SCAN is typically 20 to 30% too narrow, by our tests."], "caution": "Some of these results are doubtful; see the notes after them.", "values": {"filled_shells": {"Ge 4s": {"electrons_per_atom": 0.5, "centre_eV": -5.96, "lower_mark_eV": -6.4, "upper_mark_eV": -5.1}, "Ge 4p": {"electrons_per_atom": 1.0, "centre_eV": -3.1, "lower_mark_eV": -3.5, "upper_mark_eV": -2.5}, "O 2p": {"electrons_per_atom": 5.2, "centre_eV": -1.45, "lower_mark_eV": -4.0, "upper_mark_eV": -0.3}}, "shares_within_0.3_eV_of_the_valence_band_top_percent": {"O 2p": 98, "the rest": 2}, "shares_within_0.3_eV_of_the_conduction_band_bottom_percent": {"O 2p": 10, "Ge 4s": 6, "Ge 4p": 1, "the rest": 83}, "shares_of_the_highest_filled_state_percent": {"O 2p": 99, "the rest": 1}, "shares_of_the_lowest_empty_state_percent": {"O 2p": 7, "Ge 4s": 6, "Ge 4p": 1, "the rest": 86}}, "structure": {"cell": {"a": 11.169, "c": 6.506}, "sites": [["Fr", "2a", 0, 0, 0], ["Na", "2b", 0, 0, 0.5], ["Na", "4d", 0, 0.5, 0.25], ["Li", "8h", 0.079, 0.2849, 0], ["Li", "16i", 0.102, 0.7647, 0.2558], ["Ge", "8h", 0.2172, 0.5821, 0], ["O", "8h", 0.0946, 0.68, 0], ["O", "8h", 0.1615, 0.433, 0], ["O", "16i", 0.0916, 0.1956, 0.2759]], "relaxed_in": "r²SCAN", "starting_structure": "a guess, made by putting other elements into another crystal's structure, with its cell estimated from like compounds, by learned potentials and a fit to DFT's volumes"}, "ground_state": {"method": "r²SCAN", "program": "our DFT code", "energy_above_hull_meV_per_atom": 6, "magnetic_order": "none"}, "notes_on_the_results": {"notes": ["The rest of the states lies in shells that aren't named, such as most elements' outer s, or in no orbital, as between the atoms. At the conduction-band bottom it is so large that the named shells are a poor description. Most metals' empty p shells aren't projected on, so their neighbours' counts and shares take in part of that weight."]}, "run_times": {"this_property": ["Our DFT code, r²SCAN single point with density of states (36 atoms, 5×5×5 k-mesh, 10×10×10 k-mesh for the density of states): 2.5 min on 16 vCPUs (Intel Xeon)."]}}